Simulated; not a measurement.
{"reaction": "TiCl4 + SiHCl3 → Ti(SiCl3)Cl3 + HCl", "what": "Silylation in the gas: the SiCl3 of SiHCl3 takes the place of Cl on Ti, and that leaves with its H.", "about": "One reaction of two uncharged molecules in the gas. The first is a precursor for atomic layer or chemical vapour deposition, a fragment of one or the product of its earlier exchanges, and the other a co-reactant, etchant, by-product or radical that it may meet. Such reactions run where doses overlap, and are only analogues of those on a surface. The reaction was listed by rule, so the same pair may react faster in another way, and its molecules may never have been made. Each is taken as a monomer, though some, such as BH3 and many of Al's, dimerise. Formulas show which atoms are joined, and no multiple bonds.", "method": {"program": "PySCF 2.15.1, in Gaussian basis sets with density fitting. Elements beyond Kr have scalar-relativistic core potentials, and lighter ones no relativity.", "search": "The learned potential OrbMol-v2 searched each molecule's shapes, conformers and spins. It sought the path from random guesses with the bonds half made, and by drawing the free molecules together, and followed each saddle down on both sides. Isomers of one complex are taken to interconvert freely.", "structures": "The lowest few forms of each molecule and the lowest path's saddles were relaxed in ωB97X-D3(BJ), in def2-TZVP with def2-SVP on C and H. So were that path's intermediates, and the reactants' complex and the deepest one where the potential binds them by over 34 kJ/mol, in one whole spin. That functional also gave the harmonic vibrations (by finite differences), the dipoles, the Mayer bond orders and the Hirshfeld charges, whose free atoms are spherical, spin-restricted Hartree–Fock ones.", "energies": "Single points on those structures in def2-TZVPD, with no counterpoise correction. ωB97M-V is the main method, and each molecule has the spin that is lowest in it. Open shells are unrestricted, and so is a singlet saddle, pair's complex or molecule with a partly filled d shell, where ωB97X-D3(BJ) finds that lower. Those states were tested for stability only in that functional, from which the others start. The d⁰ molecules of Cr, Ru and Os were tested too, unless a doubt says otherwise, but are taken as open shells only where all four functionals prefer that by 8 kJ/mol or more, since exact exchange favours it. Other singlet molecules are restricted and untested. r²SCAN has no exact exchange, and usually puts barriers too low. Spin–orbit coupling is left out, but for the levels of free O, OH and halogen atoms, which are from separate first-order PBE0 runs in our DFT code.", "CCSD(T)": "On restricted Hartree–Fock orbitals with a frozen core, in def2-TZVPP, plus MP2's change on going to def2-QZVPP. It isn't extrapolated to a complete basis. Transition metals' outer s and p shells, and the d shells of Ga to Br and In to I, are correlated in these valence bases with no counterpoise correction, which overbinds their saddles and complexes (by up to 26 kJ/mol, or 39%, in a few tests in MP2).", "thermal_terms": "Ideal gases at 1 bar, of rigid rotors with unscaled harmonic vibrations, each in one conformer. The entropy of modes under about 100 cm⁻¹ is damped by Grimme's formula. All the methods share these terms.", "rates": "Transition-state theory from the free reactants over each saddle, with Eckart's tunnelling. That is in series with their meeting, as hard spheres 5 Å across, and with the products' parting, by detailed balance with such a meeting (or for a single product, with its falling apart at kT/h). They're forward rates, in the limit of high pressure, with any complex in a steady state. An error of 10 kJ/mol changes one eightfold at 300 °C. The shared entropies' error can be tenfold too, and isn't in the spread."}, "known_errors": ["Against measurements on small molecules, ωB97M-V missed three of our five marks. Its reaction enthalpies are off by 7 kJ/mol on average (8%) in 27 cases with no transition metal, which passed, and by 20 (24%) in 14 with one, which missed. Its 16 rates of abstraction are off threefold on average, which passed. Its 12 other rates are off twentyfold, and their changes between like cases by 106%, which missed. The worst are its only two of transition metals: Ti(NMe2)4 with NH3 is ten million times too slow, for no known reason, and Fe(CO)4 with H2, which changes spin, 20,000 times too fast. Its 20 activation energies are off by 7 kJ/mol (42%), which missed. In that order CCSD(T), which lacks that Ti case, is off by 6%, 16%, elevenfold, eightfold and 21%. Four more cases have no calculated rate. Nearly all the rates are of silanes and germanes, and none is of Mo, W, Ru, Rh or Ir, nor of an exchange between centres, a silylation, an addition to an oxo or a transfer of O.", "In 47 random cases with a rate, most of them small, a separate search from other random starts gave one over ten times higher in 1 (2%), by 300,000 times, and over ten times lower in 2.", "DFT refines only the potential's lowest saddle for a stage, unless that fails. "], "molecules": {"TiCl4": {"spin": "singlet", "reacting_bonds": ["Ti–Cl 2.16 Å, order 1.20"], "dipole_D": 0.0, "symmetry_number": 12}, "SiHCl3": {"spin": "singlet", "reacting_bonds": ["H–Si 1.47 Å, order 0.94"], "dipole_D": 0.83, "symmetry_number": 3}, "Ti(SiCl3)Cl3": {"spin": "singlet", "reacting_bonds": ["Ti–Si 2.50 Å, order 0.92"], "dipole_D": 1.36, "symmetry_number": 3}, "HCl": {"spin": "singlet", "reacting_bonds": ["H–Cl 1.28 Å, order 0.99"], "dipole_D": 1.26, "symmetry_number": 1}}, "reaction_enthalpy_at_298_K_kJ_mol": {"ωB97M-V": 145.9, "PW6B95-D3(BJ)": 149.8, "PBE0-D3(BJ)": 146.9, "r²SCAN-D4": 167.5, "CCSD(T)": 155.5, "range": "21.6 kJ/mol, 14% of their mean size", "signs": "agree"}, "of_which_zero_point_kJ_mol": -7.3, "reaction_entropy_at_298_K_J_mol_K": -8.3, "ωB97M-V_reaction_free_energy_at_1_bar_kJ_mol": {"100 °C": 150.4, "200 °C": 153.1, "300 °C": 156.0, "400 °C": 159.0}, "paths": [{"whole_spin": "singlet", "tries": 192, "path": "The lowest found. A lower one may exist.", "stages": [{"saddle_between": "the reactants' complex and the products' complex, by descents in DFT", "imaginary_mode_cm-1": "513i", "enthalpy_over_the_free_reactants_at_298_K_kJ_mol": {"ωB97M-V": 204.5, "PW6B95-D3(BJ)": 190.9, "PBE0-D3(BJ)": 178.0, "r²SCAN-D4": 188.1, "CCSD(T)": 206.4, "range": "28.4 kJ/mol, 15% of their mean size", "signs": "agree"}, "of_which_zero_point_kJ_mol": -6.6, "entropy_at_298_K_J_mol_K": -155.6, "parting": ["Ti–Cl 2.47 Å, order 0.63", "H–Si 1.94 Å, order 0.17"], "forming": ["Ti–Si 2.73 Å, order 0.69", "H–Cl 1.44 Å, order 0.54"], "other_bonds_between_the_two": ["Ti–H 1.99 Å, order 0.17"], "charge_on_the_first_reactants_atoms_e": -0.01, "structure_Å": "Ti 0.00 0.00 0.00; Cl 1.14 -1.16 1.46; Cl 1.58 1.10 -0.99; Cl -1.33 1.11 1.31; Cl -1.54 0.32 -1.91; Cl 1.44 -3.31 -1.12; Si -0.41 -2.61 -0.66; H -1.08 -0.94 -1.38; Cl -1.21 -3.52 0.97; Cl -1.61 -3.18 -2.23"}]}], "rates": {"°C": [100, 200, 300, 400], "log10_rate_constant_cm3_per_molecule_and_s": {"ωB97M-V": [-43.2, -37.1, -33.1, -30.2], "PW6B95-D3(BJ)": [-41.3, -35.6, -31.8, -29.2], "PBE0-D3(BJ)": [-39.5, -34.2, -30.7, -28.2], "r²SCAN-D4": [-40.9, -35.3, -31.6, -29.0], "CCSD(T)": [-43.5, -37.3, -33.2, -30.4], "range": [4.0, 3.1, 2.5, 2.2]}, "ωB97M-V_log10_chance_per_collision": [-33.6, -27.5, -23.6, -20.7], "ωB97M-V_limited_at_300_°C_by": "a saddle", "ωB97M-V_tunnelling_factor_at_the_highest_saddle": [1.2, 1.1, 1.1, 1.1]}, "run_times": ["search over shapes, conformers and spins, with the learned potential OrbMol-v2, 4 runs (2 to 8 atoms): 10 to 23 s each on 4 vCPUs (AMD EPYC, Intel Xeon).", "ωB97X-D3(BJ) relaxations and vibrations, and single points in four functionals, in PySCF, 2 runs (5 atoms): 83 to 186 s each on 8 vCPUs (AMD EPYC, Intel Xeon).", "ωB97X-D3(BJ) relaxations and vibrations, and single points in four functionals, in PySCF (8 atoms): 507 s on 16 vCPUs (Intel Xeon).", "ωB97X-D3(BJ) relaxations and vibrations, and single points in four functionals, in PySCF (2 atoms): 8 s on 4 vCPUs (AMD EPYC).", "search for a reaction's path, with the learned potential OrbMol-v2, 2 runs (10 atoms): 225 to 301 s each on 16 vCPUs (AMD EPYC).", "ωB97X-D3(BJ) saddle search and vibrations, and single points in four functionals, in PySCF (10 atoms): 3,618 s on 16 vCPUs (Intel Xeon).", "CCSD(T) in a triple-zeta basis, and MP2 in that and a quadruple-zeta one, in PySCF (10 atoms): 2,994 s on 32 vCPUs (AMD EPYC).", "CCSD(T) in a triple-zeta basis, and MP2 in that and a quadruple-zeta one, in PySCF (5 atoms): 423 s on 8 vCPUs (AMD EPYC).", "CCSD(T) in a triple-zeta basis, and MP2 in that and a quadruple-zeta one, in PySCF, 2 runs (2 to 5 atoms): 4 to 143 s each on 4 vCPUs (AMD EPYC).", "CCSD(T) in a triple-zeta basis, and MP2 in that and a quadruple-zeta one, in PySCF (8 atoms): 2,582 s on 16 vCPUs (AMD EPYC)."]}